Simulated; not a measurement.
{"material": "Immm Li₂PdO₂(011) on 4H SiC(10-10)", "family": "junctions of semiconductors and insulators", "design": {"substrate": "SiC 4H", "film": "Li2PdO2", "fit": 1}, "method": "One abrupt interface between two stoichiometric slabs in vacuum, at 0 K, with the film strained to the substrate. Indices are on the axes of each space group's standard setting. Each crystal was relaxed beforehand in r²SCAN+rVV10 in VASP. The learned potential PET-MAD ranked its faces and endings, and with D3 chose the arrangement, and but for magnetic metals and some other magnets set the film's thinning and inner displacements and each slab's far face, which DFT holds as they are. r²SCAN+rVV10 in our DFT code (PAW, 480 eV, dipole correction) relaxed up to 6 Å on each side of the interface, and the same atoms of each slab alone, for up to three pairs of endings. The values are those of the pair with the highest work of separation less the cost of its two cuts, which is the potential's less what the bare slabs gain in DFT. Band edges are those of the unstrained bulk crystals in HSE06, plus any spin–orbit shift from r²SCAN in VASP, lined up by the atoms' potentials in each slab's middle, and followed to the interface along any field there.", "check_against_measurements": {"summary": "The valence offsets were compared with published measurements on 103 pairs, whatever face was measured, and the conduction offsets on 40, many of them derived from measured gaps. They were 0.91 and 0.93 eV off (root mean square). Half of the valence offsets were within 0.38 eV, but 19 missed by over 1 eV, and the worst by 3.9 eV. Sorted afterwards, those with a face that is said to be made neutral by a partly filled plane, or with a warning of a field, did no better than predicting no change, and those with a gap of over 6 eV were about 1.2 eV off. The work and the dipole are unchecked. About a fifth of the library was added after this comparison: most of its magnets, ordered alloys and semimetals, every crystal of over 24 atoms, and those with Pr, Nd or a noble gas.", "properties": {"valence offset": {"bar": "missed, with a mean error in a change of 0.92 eV, against a bar of 0.35 and 1.76 for predicting no change", "least_change_taken_as_resolved": "0.95 eV"}, "conduction offset": {"bar": "missed, with a mean error in a change of 0.70 eV, against a bar of 0.35 and 1.42 for predicting no change", "least_change_taken_as_resolved": "0.95 eV"}}}, "known_limit": "Our DFT code often warns that a k-mesh, which is shifted off Γ, lacks the crystal's symmetry. For 107 bulk crystals with that warning, the HSE06 gaps were within 0.1 eV of VASP's. Its effect on the slabs is untested.", "warnings": ["Nothing tests how far the two crystals would react in time, or whether this interface could be grown. Other faces, endings or oxygen contents can give very different values."], "caution": "Some of these results are doubtful; see the notes after them.", "substrate": {"formula": "SiC", "space_group": "P6_3mc (4H)", "lattice_lengths_A": [3.074, 3.074, 10.063], "face": "(10-10)", "cells_in_the_ending": 1, "outer_planes_before_relaxing": "SiC, Si₂C₂ at 0.9 Å, SiC at 1.8 Å, SiC at 2.7 Å", "on_the_relaxed_bare_face": "each element's outermost atom lies at a depth of 0.0 Å for C and 0.1 Å for Si", "hse06_gap_eV": 3.14, "r2scan_rvv10_gap_without_spin_orbit_coupling_eV": 2.57, "spin_orbit_coupling_included": false, "bare_ionisation_energy_eV": 6.4, "bare_electron_affinity_eV": 3.25}, "film": {"formula": "Li2PdO2", "space_group": "Immm", "lattice_lengths_A": [2.988, 3.732, 9.159], "face": "(011)", "cells_in_the_ending": 1, "outer_planes_before_relaxing": "Li, O at 0.5 Å, Pd at 1.0 Å, O at 1.6 Å", "on_the_relaxed_bare_face": "each element's outermost atom lies at a depth of 0.0 Å for Li, 0.5 Å for O and 0.9 Å for Pd", "note": "The lattice lengths are the unstrained crystal's, and the bare levels the strained film's.", "hse06_gap_eV": 3.25, "r2scan_rvv10_gap_without_spin_orbit_coupling_eV": 1.61, "spin_orbit_coupling_included": true, "bare_ionisation_energy_eV": 4.93, "bare_electron_affinity_eV": 1.69}, "fit": "2 cells of Li₂PdO₂(011) on 1 of SiC(10-10), with [100] along [1-210], in 30.9 Å² and 126 atoms; the film is strained by +2.9% and +1.7% in the plane and −2.0% along its normal", "values": {"valence_offset_eV": -1.09, "conduction_offset_eV": -0.99, "work_of_separation_J_per_m2": 1.88, "shortest_distance_across_A": 1.72, "interface_dipole_eV": -2.55, "alignment": "staggered (type II), with the lower conduction edge in Li₂PdO₂ and the higher valence edge in SiC"}, "standard_errors": {}, "definitions": {"valence_offset_eV": "The film's valence edge less the substrate's.", "conduction_offset_eV": "The film's conduction edge less the substrate's.", "work_of_separation_J_per_m2": "The energy to part the interface into two relaxed slabs, with the film still strained.", "shortest_distance_across_A": "The shortest distance between an atom of the substrate and one of the film.", "interface_dipole_eV": "How far joining raises the film's levels against the substrate's, from where a common vacuum level puts them."}, "search": ["the learned potential PET-MAD, with D3's dispersion, relaxed 32 placings, and has a work of separation of 2.09 J/m² for this one", "SiC ends, before relaxing and in one cell of its face, in SiC, Si₂C₂ at 0.9 Å, SiC at 1.8 Å, SiC at 2.7 Å", "Li₂PdO₂ ends, before relaxing and in one cell of its face, in Li, O at 0.5 Å, Pd at 1.0 Å, O at 1.6 Å"], "other_endings": [], "bonding": "shortest distance across 1.72 Å (O–Si, the film's atom first); contacts within 1.17 times their covalent radii and 0.7 Å of both atoms' shortest: O–Si 3.2 per nm² at 1.72 Å, Li–C 12.9 per nm² at 2.34–2.37 Å, Li–Si 6.5 per nm² at 2.58–2.69 Å, Pd–Si 3.2 per nm² at 2.64 Å", "structure": {"cell_A": [[3.074, 0.0, 0.0], [0.0, 10.063, 0.0], [0.0, 0.0, 56.0]], "symbols": "Si C Si Si C C Si C Si C Si Si C C Si C Si C Si Si C C Si C Si C Si Si C C Si C Si C Si Si C C Si C Si C Si Si C C Si C Si C Si Si C C Si C Li O Pd O Li Li O Pd O Li Li O Pd O Li Li O Pd O Li Li O Pd O Li Li O Pd O Li Li O Pd O Li Li O Pd O Li Li O Pd O Li Li O Pd O Li Li O Pd O Li Li O Pd O Li Li O Pd O Li Li O Pd O Li", "substrate_atoms": 56, "positions_from_the_learned_potential_A": [[1.54, 2.4, 7.5], [1.54, 0.69, 7.44], [3.07, 9.98, 8.04], [3.07, 5.07, 8.35], [3.07, 8.19, 8.28], [3.07, 3.26, 8.05], [1.54, 7.62, 9.02], [1.54, 5.69, 9.09], [0.0, 2.47, 10.0], [3.07, 0.63, 9.96], [1.54, 0.0, 10.83], [1.54, 5.05, 10.89], [1.54, 8.18, 10.87], [1.54, 3.17, 10.82], [3.07, 7.58, 11.73], [3.07, 5.66, 11.74], [1.54, 2.52, 12.63], [1.54, 0.62, 12.63], [3.07, 0.0, 13.51], [3.07, 5.03, 13.51], [3.07, 8.18, 13.51], [3.07, 3.15, 13.51], [1.54, 7.55, 14.4], [1.54, 5.66, 14.4], [0.0, 2.52, 15.29], [0.0, 0.62, 15.29], [1.54, 0.0, 16.18], [1.54, 5.03, 16.18], [1.54, 8.18, 16.18], [1.54, 3.15, 16.18], [3.07, 7.55, 17.06], [3.07, 5.66, 17.06], [1.54, 2.52, 17.95], [1.54, 0.62, 17.95], [3.07, 0.0, 18.84], [3.07, 5.03, 18.84], [3.07, 8.18, 18.84], [3.07, 3.15, 18.84], [1.54, 7.55, 19.73], [1.54, 5.66, 19.73], [0.0, 2.52, 20.63], [0.0, 0.62, 20.62], [1.54, 0.02, 21.53], [1.54, 5.02, 21.51], [1.54, 8.19, 21.48], [1.54, 3.14, 21.48], [0.0, 7.52, 22.33], [0.0, 5.66, 22.36], [1.54, 2.56, 23.34], [1.54, 0.64, 23.31], [0.0, 0.04, 24.2], [0.0, 4.98, 24.23], [0.0, 8.24, 24.1], [0.0, 3.16, 24.11], [1.54, 7.51, 24.81], [1.54, 5.75, 24.91], [0.01, 0.38, 48.56], [1.55, 1.45, 48.11], [0.01, 2.76, 47.68], [1.55, 4.05, 47.24], [1.54, 0.25, 46.61], [1.55, 3.64, 45.34], [1.55, 9.93, 44.76], [0.01, 1.14, 44.29], [1.55, 2.43, 43.85], [0.01, 3.71, 43.31], [1.55, 2.18, 41.96], [0.01, 3.46, 41.42], [0.01, 9.77, 40.94], [1.55, 1.0, 40.46], [0.01, 2.28, 39.92], [1.55, 0.74, 38.57], [0.01, 2.02, 38.03], [1.55, 3.31, 37.55], [1.55, 9.63, 37.08], [0.01, 0.84, 36.54], [1.55, 9.37, 35.19], [0.01, 0.59, 34.65], [1.55, 1.88, 34.17], [0.01, 3.16, 33.69], [0.01, 9.47, 33.15], [0.01, 2.91, 31.8], [0.01, 9.22, 31.26], [1.55, 0.43, 30.82], [0.01, 1.7, 30.36], [1.55, 2.94, 29.77], [0.01, 1.25, 28.49], [1.54, 2.27, 27.88], [1.54, 8.78, 26.8], [0.0, 0.36, 25.83], [1.54, 1.77, 26.06], [1.55, 5.41, 48.56], [0.01, 6.48, 48.11], [1.55, 7.79, 47.68], [0.01, 9.08, 47.24], [0.01, 5.28, 46.61], [0.01, 8.67, 45.34], [0.01, 4.89, 44.76], [1.55, 6.17, 44.29], [0.01, 7.46, 43.85], [1.55, 8.74, 43.31], [0.01, 7.21, 41.96], [1.55, 8.49, 41.42], [1.55, 4.74, 40.94], [0.01, 6.03, 40.46], [1.55, 7.31, 39.92], [0.01, 5.78, 38.57], [1.55, 7.06, 38.03], [0.01, 8.34, 37.55], [0.01, 4.6, 37.08], [1.55, 5.87, 36.54], [0.01, 4.34, 35.19], [1.55, 5.62, 34.65], [0.01, 6.91, 34.17], [1.55, 8.19, 33.69], [1.55, 4.44, 33.15], [1.55, 7.94, 31.8], [1.55, 4.19, 31.26], [0.01, 5.49, 30.81], [1.55, 6.8, 30.35], [0.01, 8.02, 29.76], [1.55, 6.56, 28.51], [0.01, 7.67, 27.78], [0.01, 3.63, 27.73], [1.54, 4.95, 27.68], [0.01, 5.9, 26.72]], "relaxed_positions_A": [[1.54, 2.4, 7.5], [1.54, 0.69, 7.44], [3.07, 9.98, 8.04], [3.07, 5.07, 8.35], [3.07, 8.19, 8.28], [3.07, 3.26, 8.05], [1.54, 7.62, 9.02], [1.54, 5.69, 9.09], [0.0, 2.47, 10.0], [3.07, 0.63, 9.96], [1.54, 0.0, 10.83], [1.54, 5.05, 10.89], [1.54, 8.18, 10.87], [1.54, 3.17, 10.82], [3.07, 7.58, 11.73], [3.07, 5.66, 11.74], [1.54, 2.52, 12.63], [1.54, 0.62, 12.63], [3.07, 0.0, 13.51], [3.07, 5.03, 13.51], [3.07, 8.18, 13.51], [3.07, 3.15, 13.51], [1.54, 7.55, 14.4], [1.54, 5.66, 14.4], [0.0, 2.52, 15.29], [0.0, 0.62, 15.29], [1.54, 0.0, 16.18], [1.54, 5.03, 16.18], [1.54, 8.18, 16.18], [1.54, 3.15, 16.18], [3.07, 7.55, 17.06], [3.07, 5.66, 17.06], [1.54, 2.52, 17.95], [1.54, 0.62, 17.95], [3.07, 0.0, 18.84], [3.07, 5.03, 18.84], [3.07, 8.18, 18.84], [3.07, 3.15, 18.84], [1.54, 7.55, 19.73], [1.54, 5.66, 19.73], [0.0, 2.53, 20.63], [-0.0, 0.63, 20.64], [1.54, 0.02, 21.53], [1.54, 5.02, 21.5], [1.54, 8.19, 21.49], [1.54, 3.14, 21.51], [0.0, 7.51, 22.32], [0.0, 5.65, 22.37], [1.54, 2.57, 23.34], [1.54, 0.66, 23.35], [-0.0, 0.03, 24.19], [0.0, 5.01, 24.2], [-0.0, 8.24, 24.09], [0.0, 3.16, 24.21], [1.54, 7.5, 24.75], [1.54, 5.77, 24.93], [0.01, 0.74, 48.61], [1.54, 1.81, 48.15], [0.0, 3.12, 47.73], [1.54, 4.41, 47.29], [1.54, 0.6, 46.66], [1.54, 4.0, 45.39], [1.54, 10.28, 44.81], [0.01, 1.5, 44.34], [1.54, 2.79, 43.9], [0.0, 4.07, 43.36], [1.54, 2.54, 42.01], [0.01, 3.82, 41.47], [0.01, 10.13, 40.99], [1.54, 1.36, 40.51], [0.0, 2.63, 39.97], [1.54, 1.1, 38.62], [0.01, 2.38, 38.08], [1.54, 3.67, 37.6], [1.54, 9.99, 37.13], [0.0, 1.2, 36.59], [1.54, 9.73, 35.24], [0.01, 0.95, 34.7], [1.54, 2.24, 34.22], [0.01, 3.52, 33.74], [0.0, 9.83, 33.2], [0.0, 3.27, 31.85], [0.01, 9.58, 31.31], [1.54, 0.78, 30.85], [0.01, 2.04, 30.37], [1.54, 3.28, 29.82], [0.01, 1.57, 28.45], [1.55, 2.62, 27.86], [1.54, 9.15, 26.82], [-0.0, 0.23, 25.9], [1.56, 2.68, 25.93], [1.54, 5.77, 48.61], [0.0, 6.84, 48.15], [1.54, 8.15, 47.73], [0.0, 9.44, 47.29], [0.0, 5.64, 46.66], [0.01, 9.03, 45.39], [0.01, 5.25, 44.81], [1.54, 6.53, 44.34], [0.01, 7.82, 43.9], [1.54, 9.1, 43.36], [0.0, 7.57, 42.01], [1.54, 8.85, 41.47], [1.54, 5.1, 40.99], [0.01, 6.39, 40.51], [1.54, 7.67, 39.97], [0.0, 6.13, 38.62], [1.54, 7.41, 38.08], [0.01, 8.7, 37.6], [0.01, 4.95, 37.13], [1.54, 6.23, 36.59], [0.0, 4.7, 35.24], [1.54, 5.98, 34.7], [0.01, 7.27, 34.22], [1.54, 8.55, 33.74], [1.54, 4.8, 33.2], [1.54, 8.3, 31.85], [1.54, 4.55, 31.31], [0.01, 5.85, 30.84], [1.54, 7.17, 30.36], [0.0, 8.39, 29.82], [1.54, 6.97, 28.51], [-0.0, 8.15, 27.79], [0.01, 4.0, 27.84], [1.55, 5.31, 27.82], [-0.0, 6.09, 26.67]], "largest_force_eV_per_A": 0.076}, "notes_on_the_results": {"warnings": ["The slab of SiC carries a field, by which its levels are put 0.26 eV higher at the interface than in its middle. The values are less sure for that.", "Alone, the slab of SiC has states deep in its gap, as a face that isn't fully reconstructed does. Its bare levels, the dipole and the work may therefore be far from a real surface's, and so may the line-up where the crystals hardly bond.", "The crystals have begun to react or mix, and the values include that. These atoms have lost at least half of their shortest bonds to their own crystal, and are bonded to the other: 1 O of Li₂PdO₂ (from Li to Si) and 1 Li of Li₂PdO₂ (from O to C)."]}, "run_times": ["structure search with the learned potential PET-MAD and D3 (126 atoms): 308 s on 16 vCPUs (AMD EPYC).", "r²SCAN+rVV10 potentials and edges of a bulk crystal in our DFT code, 2 runs (5 to 8 atoms): 9 to 11 s each on 16 vCPUs (AMD EPYC, Intel Xeon).", "HSE06 band edges of a bulk crystal in our DFT code, 2 runs (5 to 8 atoms): 6 s each on 16 vCPUs (AMD EPYC).", "r²SCAN+rVV10 relaxation of a slab in our DFT code, 3 runs (56 to 126 atoms): 38 to 1,309 s each on 16 vCPUs (AMD EPYC).", "r²SCAN+rVV10 single point of a slab in our DFT code, 3 runs (56 to 126 atoms): 17 to 152 s each on 16 vCPUs (AMD EPYC, Intel Xeon)."]}